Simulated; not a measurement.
{"reaction": "SiH2(CH3)2 + H2 → SiH3CH3 + CH4", "what": "Hydrogenolysis in the gas: one H of H2 takes the place of CH3 on Si, and that leaves with the other.", "about": "One reaction of two uncharged molecules in the gas. The first is a precursor for atomic layer or chemical vapour deposition, a fragment of one or the product of its earlier exchanges, and the other a co-reactant, etchant, by-product or radical that it may meet. Such reactions run where doses overlap, and are only analogues of those on a surface. The reaction was listed by rule, so the same pair may react faster in another way, and its molecules may never have been made. Each is taken as a monomer, though some, such as BH3 and many of Al's, dimerise. Formulas show which atoms are joined, and no multiple bonds.", "method": {"program": "PySCF 2.15.1, in Gaussian basis sets with density fitting. Elements beyond Kr have scalar-relativistic core potentials, and lighter ones no relativity.", "search": "The learned potential OrbMol-v2 searched each molecule's shapes, conformers and spins. It sought the path from random guesses with the bonds half made, and by drawing the free molecules together, and followed each saddle down on both sides. Isomers of one complex are taken to interconvert freely.", "structures": "The lowest few forms of each molecule and the lowest path's saddles were relaxed in ωB97X-D3(BJ), in def2-TZVP with def2-SVP on C and H. So were that path's intermediates, and the reactants' complex and the deepest one where the potential binds them by over 34 kJ/mol, in one whole spin. That functional also gave the harmonic vibrations (by finite differences), the dipoles, the Mayer bond orders and the Hirshfeld charges, whose free atoms are spherical, spin-restricted Hartree–Fock ones.", "energies": "Single points on those structures in def2-TZVPD, with no counterpoise correction. ωB97M-V is the main method, and each molecule has the spin that is lowest in it. Open shells are unrestricted, and so is a singlet saddle, pair's complex or molecule with a partly filled d shell, where ωB97X-D3(BJ) finds that lower. Those states were tested for stability only in that functional, from which the others start. The d⁰ molecules of Cr, Ru and Os were tested too, unless a doubt says otherwise, but are taken as open shells only where all four functionals prefer that by 8 kJ/mol or more, since exact exchange favours it. Other singlet molecules are restricted and untested. r²SCAN has no exact exchange, and usually puts barriers too low. Spin–orbit coupling is left out, but for the levels of free O, OH and halogen atoms, which are from separate first-order PBE0 runs in our DFT code.", "CCSD(T)": "On restricted Hartree–Fock orbitals with a frozen core, in def2-TZVPP, plus MP2's change on going to def2-QZVPP. It isn't extrapolated to a complete basis. Transition metals' outer s and p shells, and the d shells of Ga to Br and In to I, are correlated in these valence bases with no counterpoise correction, which overbinds their saddles and complexes (by up to 26 kJ/mol, or 39%, in a few tests in MP2).", "thermal_terms": "Ideal gases at 1 bar, of rigid rotors with unscaled harmonic vibrations, each in one conformer. The entropy of modes under about 100 cm⁻¹ is damped by Grimme's formula. All the methods share these terms.", "rates": "Transition-state theory from the free reactants over each saddle, with Eckart's tunnelling. That is in series with their meeting, as hard spheres 5 Å across, and with the products' parting, by detailed balance with such a meeting (or for a single product, with its falling apart at kT/h). They're forward rates, in the limit of high pressure, with any complex in a steady state. An error of 10 kJ/mol changes one eightfold at 300 °C. The shared entropies' error can be tenfold too, and isn't in the spread."}, "known_errors": ["Against measurements on small molecules, ωB97M-V missed three of our five marks. Its reaction enthalpies are off by 7 kJ/mol on average (8%) in 27 cases with no transition metal, which passed, and by 20 (24%) in 14 with one, which missed. Its 16 rates of abstraction are off threefold on average, which passed. Its 12 other rates are off twentyfold, and their changes between like cases by 106%, which missed. The worst are its only two of transition metals: Ti(NMe2)4 with NH3 is ten million times too slow, for no known reason, and Fe(CO)4 with H2, which changes spin, 20,000 times too fast. Its 20 activation energies are off by 7 kJ/mol (42%), which missed. In that order CCSD(T), which lacks that Ti case, is off by 6%, 16%, elevenfold, eightfold and 21%. Four more cases have no calculated rate. Nearly all the rates are of silanes and germanes, and none is of Mo, W, Ru, Rh or Ir, nor of an exchange between centres, a silylation, an addition to an oxo or a transfer of O.", "In 47 random cases with a rate, most of them small, a separate search from other random starts gave one over ten times higher in 1 (2%), by 300,000 times, and over ten times lower in 2.", "DFT refines only the potential's lowest saddle for a stage, unless that fails. "], "molecules": {"SiH2(CH3)2": {"spin": "singlet", "reacting_bonds": ["Si–C 1.87 Å, order 1.10"], "charges_e": ["Si +0.34"], "dipole_D": 0.83, "symmetry_number": 2}, "H2": {"spin": "singlet", "reacting_bonds": ["H–H 0.76 Å, order 1.00"], "dipole_D": 0.0, "symmetry_number": 2}, "SiH3CH3": {"spin": "singlet", "reacting_bonds": ["Si–H 1.49 Å, order 0.95"], "charges_e": ["Si +0.31"], "dipole_D": 0.83, "symmetry_number": 3}, "CH4": {"spin": "singlet", "reacting_bonds": ["H–C 1.10 Å, order 1.00"], "dipole_D": 0.0, "symmetry_number": 12}}, "reaction_enthalpy_at_298_K_kJ_mol": {"ωB97M-V": -14.0, "PW6B95-D3(BJ)": -16.7, "PBE0-D3(BJ)": -14.7, "r²SCAN-D4": -12.4, "CCSD(T)": -15.2, "range": "4.3 kJ/mol, 29% of their mean size", "signs": "agree"}, "of_which_zero_point_kJ_mol": 14.4, "reaction_entropy_at_298_K_J_mol_K": 14.5, "ωB97M-V_reaction_free_energy_at_1_bar_kJ_mol": {"100 °C": -19.4, "200 °C": -20.2, "300 °C": -20.7, "400 °C": -20.9}, "paths": [{"whole_spin": "singlet", "tries": 192, "path": "The lowest found. A lower one may exist.", "stages": [{"saddle_between": "the reactants' complex and the products' complex, by descents in DFT", "imaginary_mode_cm-1": "1591i", "enthalpy_over_the_free_reactants_at_298_K_kJ_mol": {"ωB97M-V": 299.5, "PW6B95-D3(BJ)": 293.8, "PBE0-D3(BJ)": 279.7, "r²SCAN-D4": 281.2, "CCSD(T)": 306.9, "range": "27.2 kJ/mol, 9% of their mean size", "signs": "agree"}, "of_which_zero_point_kJ_mol": 11.3, "entropy_at_298_K_J_mol_K": -109.2, "parting": ["Si–C 2.18 Å, order 0.56", "H–H 1.14 Å, order 0.34"], "forming": ["Si–H 1.74 Å, order 0.45", "H–C 1.35 Å, order 0.37"], "other_bonds_between_the_two": ["Si–H 1.65 Å, order 0.32"], "charge_on_the_first_reactants_atoms_e": 0.04, "structure_Å": "C 0.00 0.00 0.00; H 0.44 0.00 -1.02; H -0.82 0.73 0.03; H -0.37 -1.01 0.22; Si 0.81 0.43 1.98; H 1.59 -0.70 2.55; H -0.60 0.10 2.42; C 0.99 2.18 2.61; H 0.42 2.30 3.54; H 0.57 2.87 1.87; H 2.05 2.46 2.77; H 1.24 0.39 0.39; H 2.17 0.71 0.94"}]}], "rates": {"°C": [100, 200, 300, 400], "log10_rate_constant_cm3_per_molecule_and_s": {"ωB97M-V": [-52.9, -44.6, -38.9, -34.9], "PW6B95-D3(BJ)": [-52.1, -43.9, -38.4, -34.5], "PBE0-D3(BJ)": [-50.2, -42.4, -37.1, -33.4], "r²SCAN-D4": [-50.4, -42.5, -37.2, -33.5], "CCSD(T)": [-54.0, -45.4, -39.6, -35.5], "range": [3.8, 3.0, 2.5, 2.1]}, "ωB97M-V_log10_chance_per_collision": [-44.1, -35.8, -30.2, -26.2], "ωB97M-V_limited_at_300_°C_by": "a saddle", "ωB97M-V_tunnelling_factor_at_the_highest_saddle": [14.0, 3.5, 2.2, 1.7]}, "run_times": ["search over shapes, conformers and spins, with the learned potential OrbMol-v2, 4 runs (2 to 11 atoms): 9 to 14 s each on 4 vCPUs (Intel Xeon).", "ωB97X-D3(BJ) relaxations and vibrations, and single points in four functionals, in PySCF, 4 runs (2 to 11 atoms): 8 to 129 s each on 4 vCPUs (AMD EPYC).", "search for a reaction's path, with the learned potential OrbMol-v2, 2 runs (13 atoms): 297 to 610 s each on 16 vCPUs (AMD EPYC).", "ωB97X-D3(BJ) saddle search and vibrations, and single points in four functionals, in PySCF (13 atoms): 590 s on 4 vCPUs (Intel Xeon).", "CCSD(T) in a triple-zeta basis, and MP2 in that and a quadruple-zeta one, in PySCF, 2 runs (11 to 13 atoms): 155 to 226 s each on 8 vCPUs (AMD EPYC, Intel Xeon).", "CCSD(T) in a triple-zeta basis, and MP2 in that and a quadruple-zeta one, in PySCF, 3 runs (2 to 8 atoms): 4 to 39 s each on 4 vCPUs (AMD EPYC)."]}